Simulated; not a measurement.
{"formula": "FrAuBr2Cl", "space_group": "I4/mmm", "property": "orbital make-up of the electronic states", "method": {"name": "r²SCAN+rVV10, with Löwdin's projections of the states", "program": "our DFT code", "known_error": "In our tests on 61 crystals, our DFT code and VASP agreed within 0.05 eV on a centre and 1 point on a share nine times in ten, but another choice of orbitals often changes a share by 10 to 60% of itself, and typically moves a centre by 0.1 eV, or by 0.3 for an early metal's d and 0.7 for a metal's p."}, "notes": ["Our DFT code projects the states on free atoms' orbitals, made orthogonal by Löwdin's method, and our own script averages over energy, so counts and shares are approximate.", "A shell's centre is the mean energy of the middle 80% of its filled states, over all its element's atoms, and its marks are the means around their 10% and 90% points. Its count includes its share of the bonds, so a formally empty shell has one too.", "Energies are from the valence-band top, and states are counted down to −12 eV, or −17 for Br 4p and Cl 3p. A shell may have gaps between its marks, so its centre is a mean and needn't be a level. Weight in a distant band can pull a mark far out, and the centre too.", "The shares of the highest filled and the lowest empty state are means over any states that are degenerate with them. Those within 0.3 eV can differ, since a flatter band nearby can outweigh that state.", "The rest of the states lies in shells that aren't named, such as most elements' outer s, or in no orbital, as between the atoms. Most metals' empty p shells aren't projected on, so their neighbours' counts and shares take in part of that weight.", "These states are calculated without spin–orbit coupling, which would split Au 5d and Br 4p.", "The remaining notes are on the crystal's structure and ground state.", "Nearly all the compounds of Fr from which the hull is built are copies of like elements' compounds, so a missing competing phase is likelier than usual."], "caution": "The crystal's structure or ground state is in some doubt; see the notes after the results.", "values": {"filled_shells": {"Au 5d": {"electrons_per_atom": 9.4, "centre_eV": -3.43, "lower_mark_eV": -5.4, "upper_mark_eV": -1.3}, "Br 4p": {"electrons_per_atom": 5.4, "centre_eV": -2.38, "lower_mark_eV": -5.2, "upper_mark_eV": -1.2}, "Cl 3p": {"electrons_per_atom": 5.6, "centre_eV": -2.57, "lower_mark_eV": -5.0, "upper_mark_eV": -1.1}}, "shares_within_0.3_eV_of_the_valence_band_top_percent": {"Au 5d": 33, "Br 4p": 32, "Cl 3p": 16, "the rest": 19}, "shares_within_0.3_eV_of_the_conduction_band_bottom_percent": {"Br 4p": 58, "Au 5d": 31, "Cl 3p": 5, "the rest": 5}, "shares_of_the_highest_filled_state_percent": {"Au 5d": 34, "Br 4p": 29, "Cl 3p": 18, "the rest": 18}, "shares_of_the_lowest_empty_state_percent": {"Br 4p": 62, "Au 5d": 30, "Cl 3p": 3, "the rest": 5}}, "structure": {"cell": {"a": 7.685, "c": 11.01}, "sites": [["Fr", "4d", 0, 0.5, 0.25], ["Au", "2a", 0, 0, 0], ["Au", "2b", 0, 0, 0.5], ["Br", "8h", 0.2289, 0.2289, 0], ["Cl", "4e", 0, 0, 0.2895]], "relaxed_in": "r²SCAN+rVV10", "starting_structure": "a guess, made by putting other elements into another crystal's structure, with its cell estimated from like compounds, by learned potentials and a fit to DFT's volumes"}, "ground_state": {"method": "r²SCAN+rVV10", "program": "our DFT code", "energy_above_hull_meV_per_atom": 0, "magnetic_order": "none"}, "notes_on_the_results": {"notes": ["The remaining notes are on the crystal's structure and ground state.", "In our tests on compounds of Rh, Ir, Pd, Pt or Au with oxygen or a halogen, so narrow a gap in r²SCAN+rVV10 was typically 45 to 65% narrower than HSE06's, which may itself be too wide."]}, "run_times": {"this_property": ["Our DFT code, r²SCAN+rVV10 single point with density of states (10 atoms, 6×6×6 k-mesh, 10×10×10 k-mesh for the density of states): 35 s on 16 vCPUs (Intel Xeon)."]}}